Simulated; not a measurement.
{"material": "P2/c InNbO₄(010) on Pnma BaI₂(101)", "family": "junctions of semiconductors and insulators", "design": {"substrate": "BaI2", "film": "InNbO4", "fit": 1}, "method": "One abrupt interface between two stoichiometric slabs in vacuum, at 0 K, with the film strained to the substrate. Indices are on the axes of each space group's standard setting. Each crystal was relaxed beforehand in r²SCAN+rVV10 in VASP. The learned potential PET-MAD ranked its faces and endings, and with D3 chose the arrangement, and but for magnetic metals and some other magnets set the film's thinning and inner displacements and each slab's far face, which DFT holds as they are. r²SCAN+rVV10 in our DFT code (PAW, 480 eV, dipole correction) relaxed up to 6 Å on each side of the interface, and the same atoms of each slab alone, for up to three pairs of endings. The values are those of the pair with the highest work of separation less the cost of its two cuts, which is the potential's less what the bare slabs gain in DFT. A further search with PET-MAD and D3 then tried the pairs of endings for which the first had kept no abrupt placing, and kept the lowest abrupt one or, failing that, the lowest that reacts. Its best pair of endings was relaxed in the same way, with its next if that was within 0.5 J/m², unless the potential put them over 1.5 J/m² behind the first search's best. They're ranked against single points of the first search's leading pair on that build, whose relaxed bare film they use where they share it. In that ranking the cuts' costs are from the bare slabs' DFT energies, with the potential's allowance for one face of a slab having relaxed more than the other. Any lead of under 0.4 J/m² then counts as a tie. Band edges are those of the unstrained bulk crystals in HSE06, plus any spin–orbit shift, lined up by the atoms' potentials in each slab's middle, and followed to the interface along any field there. The spin–orbit shifts of BaI₂ and InNbO₄ are from r²SCAN in VASP.", "check_against_measurements": {"summary": "The valence offsets were compared with published measurements on 103 pairs, whatever face was measured, and the conduction offsets on 40, many of them derived from measured gaps. They were 0.91 and 0.93 eV off (root mean square). Half of the valence offsets were within 0.38 eV, but 19 missed by over 1 eV, and the worst by 3.9 eV. Sorted afterwards, those with a face that is said to be made neutral by a partly filled plane, or with a warning of a field, did no better than predicting no change, and those with a gap of over 6 eV were about 1.2 eV off. The work and the dipole are unchecked. About a fifth of the library was added after this comparison: most of its magnets, ordered alloys and semimetals, every crystal of over 24 atoms, and those with Pr, Nd or a noble gas.", "properties": {"valence offset": {"bar": "missed, with a mean error in a change of 0.92 eV, against a bar of 0.35 and 1.76 for predicting no change", "least_change_taken_as_resolved": "0.95 eV"}, "conduction offset": {"bar": "missed, with a mean error in a change of 0.70 eV, against a bar of 0.35 and 1.42 for predicting no change", "least_change_taken_as_resolved": "0.95 eV"}}}, "warnings": ["Nothing tests how far the two crystals would react in time, or whether this interface could be grown. Other faces, endings or oxygen contents can give very different values."], "caution": "Some of these results are doubtful; see the notes after them.", "substrate": {"formula": "BaI2", "space_group": "Pnma", "lattice_lengths_A": [8.895, 5.285, 10.696], "face": "(101)", "cells_in_the_ending": 1, "outer_planes_before_relaxing": "I, BaI at 2.3 Å", "on_the_relaxed_bare_face": "each element's outermost atom lies at a depth of 0.0 Å for I and 2.0 Å for Ba", "hse06_gap_eV": 3.9, "r2scan_rvv10_gap_without_spin_orbit_coupling_eV": 3.68, "spin_orbit_coupling_included": true, "bare_ionisation_energy_eV": 7.43, "bare_electron_affinity_eV": 3.53}, "film": {"formula": "InNbO4", "space_group": "P2/c", "lattice_lengths_A": [4.849, 5.783, 5.146], "face": "(010)", "cells_in_the_ending": 1, "outer_planes_before_relaxing": "O₂, In at 0.4 Å, Nb at 1.2 Å, O₂ at 1.6 Å", "on_the_relaxed_bare_face": "each element's outermost atom lies at a depth of 0.0 Å for O, 0.5 Å for In and 1.1 Å for Nb", "note": "The lattice lengths are the unstrained crystal's, and the bare levels the strained film's.", "hse06_gap_eV": 4.83, "r2scan_rvv10_gap_without_spin_orbit_coupling_eV": 3.82, "spin_orbit_coupling_included": true, "bare_ionisation_energy_eV": 7.66, "bare_electron_affinity_eV": 2.84}, "fit": "3 cells of InNbO₄(010) on 1 of BaI₂(101), with [001] along [010], in 73.5 Å² and 180 atoms; the film is strained by +2.8% and −4.5% in the plane and +1.4% along its normal", "values": {"valence_offset_eV": -1.81, "conduction_offset_eV": -0.88, "work_of_separation_J_per_m2": 0.74, "shortest_distance_across_A": 2.66, "interface_dipole_eV": -1.58, "alignment": "staggered (type II), with the lower conduction edge in InNbO₄ and the higher valence edge in BaI₂"}, "standard_errors": {"work_of_separation_J_per_m2": 0.03, "valence_offset_eV": 0.54, "conduction_offset_eV": 0.54, "interface_dipole_eV": 1.13, "shortest_distance_across_A": 0.02}, "definitions": {"valence_offset_eV": "The film's valence edge less the substrate's.", "conduction_offset_eV": "The film's conduction edge less the substrate's.", "work_of_separation_J_per_m2": "The energy to part the interface into two relaxed slabs, with the film still strained.", "shortest_distance_across_A": "The shortest distance between an atom of the substrate and one of the film.", "interface_dipole_eV": "How far joining raises the film's levels against the substrate's, from where a common vacuum level puts them.", "standard_errors": "Rough allowances for tied endings, a field in a slab, charge in r²SCAN's bands or a semimetal's gap on the k-mesh. They aren't statistical, and leave out the method's own error."}, "search": ["the learned potential PET-MAD, with D3's dispersion, relaxed 30 placings of 3 pairs of endings in its first search and 32 more in its further one, and has a work of separation of 0.71 J/m² for the reported placing", "BaI₂ ends, before relaxing and in one cell of its face, in I, BaI at 2.3 Å", "InNbO₄ ends, before relaxing and in one cell of its face, in O₂, In at 0.4 Å, Nb at 1.2 Å, O₂ at 1.6 Å"], "other_endings": ["in the same functional, on the earlier build, with BaI₂ ending in I, Ba at 1.4 Å, I at 2.0 Å, I at 2.6 Å, which ranks 0.05 J/m² behind: valence offset −0.74 eV, conduction offset +0.19 eV, dipole +0.28 eV and work of separation 0.68 J/m², with a bare ionisation energy of 6.68 eV for BaI₂ and O–Ba nearest across (its joined cell's furthest atom, of I, moved 4.44 Å; less sure, for a rearranged joined cell)", "in the same functional, on the earlier build, with BaI₂ ending in I, Ba at 0.4 Å, I at 1.0 Å, I at 1.6 Å, which ranks 0.06 J/m² behind: valence offset −0.74 eV, conduction offset +0.19 eV, dipole +0.69 eV and work of separation 0.71 J/m², with a bare ionisation energy of 6.27 eV for BaI₂ and O–Ba nearest across (its joined cell's furthest atom, of I, moved 1.02 Å)"], "bonding": "shortest distance across 2.66 Å (O–Ba, the film's atom first); contacts within 1.17 times their covalent radii and 0.7 Å of both atoms' shortest: O–Ba 5.4 per nm² at 2.66–2.79 Å, In–I 4.1 per nm² at 2.80–2.91 Å", "structure": {"cell_A": [[5.285, 0.0, 0.0], [0.0, 13.912, 0.0], [0.0, 0.0, 60.48]], "symbols": "I Ba I I Ba I I Ba I I I Ba Ba I I I Ba I I Ba I I I Ba Ba I I I Ba I I Ba I I Ba I O O In Nb O O O O Nb In O O O O In Nb O O O O Nb In O O O O In Nb O O O O Nb In O O O O In Nb O O O O Nb In O O O O In Nb O O O O Nb In O O O O In Nb O O O O Nb In O O O O In Nb O O O O Nb In O O O O In Nb O O O O Nb In O O O O In Nb O O O O Nb In O O O O In Nb O O O O Nb In O O O O In Nb O O O O Nb In O O O O In Nb O O O O Nb In O O", "substrate_atoms": 36, "positions_from_the_learned_potential_A": [[3.97, 1.03, 7.47], [1.32, 0.29, 9.48], [3.95, 11.39, 9.82], [3.95, 7.24, 10.61], [1.31, 9.55, 11.39], [3.96, 1.85, 11.56], [1.32, 12.8, 12.74], [3.96, 4.83, 13.24], [1.32, 6.98, 13.7], [3.96, 10.15, 14.3], [1.32, 2.89, 14.67], [3.96, 13.77, 14.76], [1.32, 8.98, 16.51], [3.96, 5.95, 16.6], [1.32, 12.6, 16.97], [3.96, 1.82, 17.6], [1.32, 3.99, 18.15], [3.96, 9.92, 18.55], [1.32, 7.14, 19.56], [3.96, 13.07, 19.96], [1.32, 1.34, 20.51], [3.96, 4.46, 21.14], [1.32, 11.11, 21.51], [3.96, 8.08, 21.59], [1.32, 3.29, 23.35], [3.96, 0.27, 23.44], [1.33, 6.89, 23.54], [3.96, 9.92, 24.97], [1.31, 12.06, 24.78], [3.98, 4.32, 25.6], [1.33, 1.25, 26.15], [4.03, 6.3, 28.6], [1.36, 8.46, 28.33], [1.4, 3.97, 28.56], [3.96, 1.23, 28.58], [0.99, 12.4, 28.59], [2.39, 5.06, 53.01], [0.37, 7.28, 53.01], [4.02, 8.49, 52.5], [1.38, 6.17, 51.88], [5.07, 5.14, 51.35], [2.97, 7.2, 51.35], [0.36, 7.2, 50.19], [2.39, 5.14, 50.18], [4.02, 6.17, 49.73], [1.38, 8.49, 48.88], [3.21, 7.37, 48.54], [4.83, 4.97, 48.54], [2.19, 4.97, 47.13], [0.57, 7.37, 47.14], [4.02, 8.49, 46.84], [1.38, 6.17, 45.93], [5.01, 5.15, 45.52], [3.03, 7.19, 45.52], [0.38, 7.19, 44.32], [2.37, 5.15, 44.31], [4.02, 6.17, 43.91], [1.38, 8.48, 43.0], [3.21, 7.37, 42.7], [4.83, 4.97, 42.7], [2.19, 4.97, 41.27], [0.57, 7.37, 41.27], [4.02, 8.49, 40.97], [1.38, 6.17, 40.06], [5.01, 5.15, 39.65], [3.03, 7.19, 39.65], [0.38, 7.19, 38.45], [2.37, 5.15, 38.45], [4.02, 6.17, 38.04], [1.38, 8.48, 37.13], [3.21, 7.37, 36.84], [4.83, 4.97, 36.83], [2.18, 4.97, 35.4], [0.56, 7.36, 35.4], [4.01, 8.51, 35.13], [1.38, 6.18, 34.21], [5.01, 5.16, 33.8], [3.03, 7.19, 33.81], [0.41, 7.21, 32.55], [2.38, 5.13, 32.59], [4.03, 6.21, 32.2], [1.37, 8.53, 31.24], [3.13, 7.26, 30.93], [4.84, 5.1, 30.93], [2.39, 9.7, 53.01], [0.37, 11.92, 53.01], [4.02, 13.12, 52.5], [1.38, 10.81, 51.88], [5.07, 9.77, 51.35], [2.97, 11.84, 51.35], [0.36, 11.83, 50.19], [2.39, 9.78, 50.18], [4.02, 10.81, 49.73], [1.38, 13.12, 48.88], [3.21, 12.0, 48.54], [4.83, 9.61, 48.54], [2.19, 9.61, 47.13], [0.57, 12.01, 47.14], [4.02, 13.12, 46.84], [1.38, 10.81, 45.93], [5.01, 9.78, 45.52], [3.03, 11.83, 45.52], [0.38, 11.83, 44.32], [2.37, 9.79, 44.31], [4.02, 10.8, 43.91], [1.38, 13.12, 43.0], [3.21, 12.01, 42.7], [4.83, 9.61, 42.7], [2.19, 9.61, 41.27], [0.57, 12.01, 41.27], [4.02, 13.12, 40.97], [1.38, 10.81, 40.06], [5.01, 9.78, 39.65], [3.03, 11.83, 39.65], [0.38, 11.83, 38.45], [2.37, 9.79, 38.45], [4.02, 10.8, 38.04], [1.38, 13.12, 37.13], [3.21, 12.01, 36.84], [4.83, 9.61, 36.83], [2.17, 9.59, 35.41], [0.58, 12.01, 35.42], [4.03, 13.09, 35.12], [1.37, 10.8, 34.21], [5.0, 9.79, 33.82], [3.02, 11.81, 33.83], [0.37, 11.85, 32.63], [2.35, 9.78, 32.55], [4.01, 10.81, 32.13], [1.36, 13.07, 31.33], [3.18, 12.02, 31.03], [4.91, 9.68, 30.99], [2.39, 0.42, 53.01], [0.37, 2.64, 53.01], [4.02, 3.85, 52.5], [1.38, 1.53, 51.88], [5.07, 0.5, 51.35], [2.97, 2.57, 51.35], [0.36, 2.56, 50.19], [2.39, 0.51, 50.18], [4.02, 1.53, 49.73], [1.38, 3.85, 48.88], [3.21, 2.73, 48.54], [4.83, 0.33, 48.54], [2.19, 0.33, 47.13], [0.57, 2.73, 47.14], [4.02, 3.85, 46.84], [1.38, 1.53, 45.93], [5.01, 0.51, 45.52], [3.03, 2.55, 45.52], [0.38, 2.55, 44.32], [2.37, 0.51, 44.31], [4.02, 1.53, 43.91], [1.38, 3.85, 43.0], [3.21, 2.73, 42.7], [4.83, 0.33, 42.7], [2.19, 0.33, 41.27], [0.57, 2.73, 41.27], [4.02, 3.85, 40.97], [1.38, 1.53, 40.06], [5.01, 0.51, 39.65], [3.03, 2.55, 39.65], [0.38, 2.55, 38.45], [2.37, 0.51, 38.45], [4.02, 1.53, 38.04], [1.38, 3.85, 37.13], [3.21, 2.73, 36.84], [4.83, 0.33, 36.83], [2.19, 0.34, 35.4], [0.58, 2.73, 35.4], [4.02, 3.85, 35.12], [1.37, 1.52, 34.21], [5.01, 0.51, 33.81], [3.02, 2.57, 33.78], [0.36, 2.6, 32.6], [2.35, 0.5, 32.57], [4.01, 1.53, 32.19], [1.37, 3.86, 31.36], [3.14, 2.56, 30.89], [4.96, 0.5, 30.93]], "relaxed_positions_A": [[3.97, 1.03, 7.47], [1.32, 0.29, 9.48], [3.95, 11.39, 9.82], [3.95, 7.24, 10.61], [1.31, 9.55, 11.39], [3.96, 1.85, 11.56], [1.32, 12.8, 12.74], [3.96, 4.83, 13.24], [1.32, 6.98, 13.7], [3.96, 10.15, 14.3], [1.32, 2.89, 14.67], [3.96, 13.77, 14.76], [1.32, 8.98, 16.51], [3.96, 5.95, 16.6], [1.32, 12.6, 16.97], [3.96, 1.82, 17.6], [1.32, 3.99, 18.15], [3.96, 9.92, 18.55], [1.32, 7.14, 19.56], [3.96, 13.07, 19.96], [1.32, 1.34, 20.51], [3.96, 4.46, 21.14], [1.32, 11.11, 21.51], [3.96, 8.08, 21.59], [1.32, 3.29, 23.35], [3.96, 0.27, 23.44], [1.32, 6.89, 23.6], [3.96, 9.92, 25.0], [1.32, 12.06, 24.77], [3.98, 4.27, 25.62], [1.34, 1.23, 26.16], [4.03, 6.3, 28.59], [1.36, 8.47, 28.33], [1.39, 3.97, 28.56], [3.98, 1.28, 28.57], [0.95, 12.38, 28.59], [2.39, 5.06, 53.01], [0.37, 7.28, 53.01], [4.02, 8.49, 52.51], [1.37, 6.17, 51.89], [5.07, 5.14, 51.35], [2.96, 7.21, 51.35], [0.36, 7.2, 50.19], [2.39, 5.15, 50.19], [4.02, 6.17, 49.74], [1.37, 8.49, 48.88], [3.21, 7.37, 48.55], [4.83, 4.98, 48.55], [2.18, 4.97, 47.14], [0.56, 7.37, 47.14], [4.01, 8.49, 46.84], [1.37, 6.17, 45.93], [5.01, 5.15, 45.52], [3.02, 7.19, 45.52], [0.38, 7.19, 44.32], [2.37, 5.15, 44.32], [4.01, 6.17, 43.91], [1.37, 8.49, 43.0], [3.21, 7.38, 42.71], [4.83, 4.97, 42.7], [2.18, 4.97, 41.27], [0.56, 7.37, 41.27], [4.01, 8.49, 40.98], [1.37, 6.17, 40.07], [5.01, 5.15, 39.66], [3.02, 7.19, 39.66], [0.38, 7.19, 38.46], [2.37, 5.15, 38.45], [4.01, 6.17, 38.04], [1.37, 8.49, 37.13], [3.21, 7.38, 36.84], [4.83, 4.97, 36.84], [2.18, 4.98, 35.41], [0.56, 7.36, 35.41], [4.01, 8.52, 35.12], [1.38, 6.18, 34.21], [5.02, 5.16, 33.79], [3.03, 7.2, 33.8], [0.41, 7.21, 32.55], [2.38, 5.13, 32.6], [4.02, 6.21, 32.19], [1.37, 8.53, 31.24], [3.12, 7.25, 30.93], [4.84, 5.1, 30.93], [2.39, 9.7, 53.01], [0.37, 11.92, 53.01], [4.02, 13.13, 52.51], [1.37, 10.81, 51.89], [5.07, 9.78, 51.35], [2.96, 11.85, 51.35], [0.36, 11.84, 50.19], [2.39, 9.78, 50.19], [4.02, 10.81, 49.74], [1.37, 13.13, 48.88], [3.21, 12.01, 48.55], [4.83, 9.61, 48.55], [2.18, 9.61, 47.14], [0.56, 12.01, 47.14], [4.01, 13.13, 46.84], [1.37, 10.81, 45.93], [5.01, 9.79, 45.52], [3.02, 11.83, 45.52], [0.38, 11.83, 44.32], [2.37, 9.79, 44.32], [4.01, 10.81, 43.91], [1.37, 13.13, 43.0], [3.21, 12.01, 42.71], [4.83, 9.61, 42.7], [2.18, 9.61, 41.27], [0.56, 12.01, 41.27], [4.01, 13.13, 40.98], [1.37, 10.81, 40.07], [5.01, 9.79, 39.66], [3.02, 11.83, 39.66], [0.38, 11.83, 38.46], [2.37, 9.79, 38.45], [4.01, 10.81, 38.04], [1.37, 13.13, 37.13], [3.21, 12.01, 36.84], [4.83, 9.61, 36.84], [2.16, 9.6, 35.41], [0.58, 12.0, 35.43], [4.02, 13.1, 35.11], [1.36, 10.8, 34.2], [5.0, 9.79, 33.81], [3.01, 11.82, 33.82], [0.36, 11.86, 32.63], [2.35, 9.78, 32.55], [4.01, 10.82, 32.13], [1.35, 13.07, 31.32], [3.18, 12.04, 31.03], [4.9, 9.68, 31.0], [2.39, 0.43, 53.01], [0.37, 2.65, 53.01], [4.02, 3.85, 52.51], [1.37, 1.54, 51.89], [5.07, 0.5, 51.35], [2.96, 2.57, 51.35], [0.36, 2.56, 50.19], [2.39, 0.51, 50.19], [4.02, 1.53, 49.74], [1.37, 3.85, 48.88], [3.21, 2.73, 48.55], [4.83, 0.34, 48.55], [2.18, 0.34, 47.14], [0.56, 2.74, 47.14], [4.01, 3.85, 46.84], [1.37, 1.54, 45.93], [5.01, 0.51, 45.52], [3.02, 2.55, 45.52], [0.38, 2.55, 44.32], [2.37, 0.52, 44.32], [4.01, 1.53, 43.91], [1.37, 3.85, 43.0], [3.21, 2.74, 42.71], [4.83, 0.34, 42.7], [2.18, 0.34, 41.27], [0.56, 2.74, 41.27], [4.01, 3.85, 40.98], [1.37, 1.54, 40.07], [5.01, 0.51, 39.66], [3.02, 2.55, 39.66], [0.38, 2.55, 38.46], [2.37, 0.52, 38.45], [4.01, 1.53, 38.04], [1.37, 3.85, 37.13], [3.21, 2.74, 36.84], [4.83, 0.34, 36.84], [2.19, 0.35, 35.41], [0.57, 2.73, 35.41], [4.02, 3.86, 35.12], [1.37, 1.52, 34.21], [5.01, 0.52, 33.8], [3.01, 2.57, 33.78], [0.35, 2.61, 32.61], [2.35, 0.5, 32.57], [4.0, 1.53, 32.18], [1.36, 3.87, 31.36], [3.12, 2.56, 30.9], [4.97, 0.53, 30.92]], "largest_force_eV_per_A": 0.053}, "notes_on_the_results": {"warnings": ["The joined cell has rearranged, moving an atom of I in BaI₂ by 3.5 Å, and another search could end elsewhere.", "Another arrangement ties with the reported one, so its values could have come first.", "The comparison with measurements was made on an earlier build than this pair's runs, and wasn't repeated on theirs.", "The comparison with measurements had no search of the whole zone, and took every spin–orbit shift from r²SCAN, so it doesn't test how the edges of InNbO₄ are found here."]}, "run_times": ["structure search with the learned potential PET-MAD and D3 (180 atoms): 470 s on 16 vCPUs (AMD EPYC).", "r²SCAN+rVV10 potentials and edges of a bulk crystal in our DFT code, 2 runs (12 atoms): 6 to 7 s each on 16 vCPUs (AMD EPYC).", "HSE06 band edges of a bulk crystal in our DFT code, 2 runs (12 atoms): 10 to 20 s each on 16 vCPUs (AMD EPYC).", "r²SCAN+rVV10 relaxation of a slab in our DFT code, 5 runs (36 to 180 atoms): 32 to 779 s each on 16 vCPUs (AMD EPYC).", "r²SCAN+rVV10 single point of a slab in our DFT code, 5 runs (36 to 180 atoms): 27 to 281 s each on 16 vCPUs (AMD EPYC, Intel Xeon).", "structure search with the learned potential PET-MAD and D3 (180 atoms): 681 s on 16 vCPUs (AMD EPYC).", "r²SCAN+rVV10 single point of a slab in our DFT code, 3 runs (144 to 180 atoms): 163 to 223 s each on 16 vCPUs (AMD EPYC, Intel Xeon).", "r²SCAN+rVV10 single point of a slab in our DFT code, 2 runs (36 atoms): 100 s each on 8 vCPUs (Intel Xeon).", "potentials and band edges of a bulk crystal in our DFT code, in r²SCAN+rVV10, 2 runs (12 atoms): 10 to 12 s each on 16 vCPUs (Intel Xeon).", "r²SCAN+rVV10 relaxation of a slab in our DFT code (180 atoms): 270 s on 32 vCPUs (AMD EPYC).", "r²SCAN+rVV10 relaxation of a slab in our DFT code (36 atoms): 155 s on 16 vCPUs (Intel Xeon).", "energies of bare slabs, with their faces cut and relaxed, in the learned potential PET-MAD with D3 (36 atoms): 20 s on 4 vCPUs (AMD EPYC).", "HSE06 band edges of BaI₂, at listed points and over the zone, in our DFT code (12 atoms): 26 s on 16 vCPUs (AMD EPYC).", "HSE06 band edges of InNbO₄, at listed points and over the zone, in our DFT code (12 atoms): 20 s on 16 vCPUs (Intel Xeon)."]}